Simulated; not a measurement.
{"formula": "Bi(SH)S", "space_group": "Pnma", "property": "band gap", "method": {"name": "HSE06, without phonons or spin–orbit coupling, but for the values that name the coupling", "program": "dft", "known_error": "In our tests on 56 compounds of Tl, Pb or Bi, HSE06 without spin–orbit coupling missed the measured gap by 0.5 eV on average, and was usually too wide."}, "notes": ["HSE06's band edges were sought on its k-mesh, at points where the ground state's bands lie at or near their edges, and where its own levels pointed to a narrower gap. So a place that symmetry doesn't fix is usually taken from those bands, and is only rough.", "The change that spin–orbit coupling makes to the gap is from HSE06 made self-consistent with it.", "In our tests on 16 gaps under 4 eV, HSE06 with the coupling was 0.2 eV narrower than measured on average, and it can be 1 eV narrower in an ionic crystal.", "Coordinates of k are in the reciprocal axes of the conventional cell."], "values": {"band_gap_eV": 2.51, "gap_type": "indirect", "valence_top_at": "near k = (0.19, 0.27, 0.02)", "conduction_bottom_at": "near k = (0.21, 0, 0.2)", "least_direct_gap_eV": 2.84, "least_direct_gap_at": "near k = (0.32, 0.25, 0)", "band_gap_with_spin_orbit_eV": 1.64, "least_direct_gap_with_spin_orbit_eV": 2.0}, "structure": {"cell": {"a": 7.361, "b": 4.002, "c": 11.406}, "sites": [["Bi", "4c", 0.1251, 0.25, 0.128], ["H", "4c", 0.422, 0.25, 0.858], ["S", "4c", 0.0479, 0.25, 0.7281], ["S", "4c", 0.3005, 0.25, 0.4652]], "relaxed_in": "r²SCAN+rVV10", "starting_structure": "a guess, made by putting other elements into another crystal's structure, and relaxing or resizing it with learned potentials"}, "ground_state": {"method": "r²SCAN+rVV10", "program": "dft", "energy_above_hull_meV_per_atom": 0, "band_gap_eV": 2.09, "band_gap_with_spin_orbit_eV": 1.27, "magnetic_order": "none"}, "run_times": {"this_property": ["HSE06 single point with band energies, 2 runs (16 atoms): 20 s (18 k-points, bands at 3 k-points) and 34 s (30 k-points, bands at 8 k-points) on 16 vCPUs (Intel Xeon).", "HSE06+SOC single point with band energies (16 atoms, 18 k-points, bands at 3 k-points): 3.0 min on 16 vCPUs (Intel Xeon).", "Together these used 62 vCPU-minutes."]}}